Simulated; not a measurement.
{"material": "P6₃/mmc RhTe(10-11) on P-1 HfZrO₄(001) [baddeleyite (001)]", "family": "metals on semiconductors and insulators", "design": {"substrate": "HfZrO4", "film": "RhTe", "fit": 1}, "method": "One abrupt interface between two stoichiometric slabs in vacuum, at 0 K, with the film strained to the substrate. Indices are on the axes of each space group's standard setting. Each crystal was relaxed beforehand in r²SCAN+rVV10 in VASP. The learned potential PET-MAD ranked its faces and endings, and with D3 chose the arrangement, and but for magnetic metals and some other magnets set the film's thinning and inner displacements and each slab's far face, which DFT holds as they are. r²SCAN+rVV10 in our DFT code (PAW, 480 eV, dipole correction) relaxed up to 6 Å on each side of the interface, and the same atoms of each slab alone, for up to three pairs of endings. The values are those of the pair with the highest work of separation less the cost of its two cuts, which is the potential's less what the bare slabs gain in DFT. Band edges are those of the unstrained bulk crystals in HSE06, plus any spin–orbit shift from r²SCAN in VASP, lined up by the atoms' potentials in each slab's middle, and followed to the interface along any field there.", "check_against_measurements": {"summary": "The barriers were compared with published measurements on 249 pairs, whatever face was measured and with a pair's two barriers related by its measured gap, and were 0.45 eV off for electrons and 0.53 for holes (root mean square), with the largest misses on wide gaps. Their differences between two substrates under one metal beat predicting none, though for electrons only narrowly without the gaps of over 5 eV, but those between two metals on one substrate didn't: they were 0.44 eV off against 0.38, though 70% of those measured at 0.2 eV or more had the right sign. The works were compared with those of 62 pairs, mostly from liquid drops on ceramics or glass and then raised by 28% (the median by which the solid metals' calculated surface energies exceed their liquids' measured surface tensions), and were 0.76 J/m² too high on average, most of all on nitrides, SiC and diamond, and their differences were worse than predicting none (1.04 against 0.54 J/m²). The dipole is unchecked. Where two metals' barriers were calculated to differ by 0.65 eV or more, the measured difference was typically a third of that, so a ranking of metals is the calculation's, and may not hold in real contacts. The 25 electron barriers that were calculated at 0.6 eV or less, with 1.5 eV or more for holes, were 0.5 eV too low on average. About a fifth of the library was added after this comparison: most of its magnets, ordered alloys and semimetals, every crystal of over 24 atoms, and those with Pr, Nd or a noble gas. Eleven electron barriers with those metals, seven of them Cr's, were then 0.77 eV off, or 0.43 without Cr on BN, which was 2.2 eV too low. Three more were stopped unfinished.", "properties": {"electron barrier": {"bar": "missed, with an error in a change of substrate of 0.63 eV, against a bar of 0.40 and 1.31 for predicting no change", "least_change_taken_as_resolved": "0.65 eV"}, "hole barrier": {"bar": "missed, with an error in a change of substrate of 0.80 eV, against a bar of 0.40 and 1.71 for predicting no change", "least_change_taken_as_resolved": "0.8 eV"}}, "failed": {"a barrier's change between two metals on one substrate": "an error of 0.44 eV, against a bar of 0.40 and 0.38 for predicting no change", "work of separation": "an error in a change of 1.04 J/m², against a bar of 0.45 and 0.54 for predicting no change"}}, "known_limit": "Against measurements of liquid metals on crystals with a gap, this method's works of separation did worse than predicting no change. They are those of ideal, clean faces, and can be many times the measured ones, above all on diamond, SiC and nitrides.", "warnings": ["HfZrO₄ is a small ordered cell, which stands for a crystal whose mixed atoms are usually disordered. Its gap and band edges may differ from a random one's by a few tenths of an eV.", "Nothing tests how far the two crystals would react in time, or whether this interface could be grown. Other faces, endings or oxygen contents can give very different values."], "caution": "Some of these results are doubtful; see the notes after them.", "substrate": {"formula": "HfZrO4", "space_group": "P-1", "lattice_lengths_A": [5.118, 5.194, 5.295], "face": "(001)", "cells_in_the_ending": 1, "outer_planes_before_relaxing": "O, ZrO at 0.8 Å, HfO at 1.6 Å, O₂ at 2.5 Å (the cut goes through a plane of O₂, and leaves it partly filled, with O)", "on_the_relaxed_bare_face": "each element's outermost atom lies at a depth of 0.0 Å for O, 0.9 Å for Zr and 1.2 Å for Hf", "hse06_gap_eV": 5.37, "r2scan_rvv10_gap_without_spin_orbit_coupling_eV": 4.29, "spin_orbit_coupling_included": true, "bare_ionisation_energy_eV": 8.3, "bare_electron_affinity_eV": 2.93}, "film": {"formula": "RhTe", "space_group": "P6_3/mmc", "lattice_lengths_A": [4.006, 4.006, 5.693], "face": "(10-11)", "cells_in_the_ending": 1, "outer_planes_before_relaxing": "Rh, RhTe at 1.4 Å, Te at 1.7 Å, Rh at 3.0 Å", "on_the_relaxed_bare_face": "each element's outermost atom lies at a depth of 0.0 Å for Te and 0.9 Å for Rh", "note": "The lattice lengths are the unstrained crystal's, and the bare levels the strained film's.", "bare_work_function_eV": 4.67}, "fit": "3 cells of RhTe(10-11) on 3 of HfZrO₄(001), with [2-1-1-3] along [1-10], in 79.7 Å² and 192 atoms; the film is strained by +4.7% and −4.9% in the plane and +0.6% along its normal", "values": {"electron_barrier_eV": 1.66, "hole_barrier_eV": 3.7, "work_of_separation_J_per_m2": 0.43, "shortest_distance_across_A": 2.2, "interface_dipole_eV": 0.07}, "standard_errors": {}, "definitions": {"electron_barrier_eV": "The substrate's conduction edge less the Fermi level.", "hole_barrier_eV": "The Fermi level less the substrate's valence edge.", "work_of_separation_J_per_m2": "The energy to part the interface into two relaxed slabs, with the film still strained.", "shortest_distance_across_A": "The shortest distance between an atom of the substrate and one of the film.", "interface_dipole_eV": "How far joining raises the film's levels against the substrate's, from where a common vacuum level puts them."}, "search": ["the learned potential PET-MAD, with D3's dispersion, relaxed 64 placings of 4 pairs of endings, and has a work of separation of 0.55 J/m² for this one", "HfZrO₄ ends, before relaxing and in one cell of its face, in O, ZrO at 0.8 Å, HfO at 1.6 Å, O₂ at 2.5 Å (the cut goes through a plane of O₂, and leaves it partly filled, with O)", "RhTe ends, before relaxing and in one cell of its face, in Rh, RhTe at 1.4 Å, Te at 1.7 Å, Rh at 3.0 Å", "HfZrO₄'s indices are on its ordered cell's axes, and its (001) is the (001) face of its parent baddeleyite"], "other_endings": ["in the same DFT with HfZrO₄ ending in O, HfO at 0.8 Å, ZrO at 1.5 Å, O₂ at 2.5 Å (the cut goes through a plane of O₂, and leaves it partly filled, with O), which ranks 0.06 J/m² behind: electron barrier 1.73 eV, hole barrier 3.64 eV, dipole −0.05 eV and work of separation 0.42 J/m², with a bare ionisation energy of 8.36 eV for HfZrO₄ and Rh–O nearest across (its joined cell's furthest atom, of Rh, moved 1.03 Å; less sure, for a rearranged bare slab)", "in the same DFT with RhTe ending in RhTe, Te at 0.5 Å, Rh at 1.7 Å, RhTe at 3.1 Å, which ranks 0.11 J/m² behind: electron barrier 1.69 eV, hole barrier 3.68 eV, dipole +0.15 eV and work of separation 0.52 J/m², with a bare work function of 4.78 eV for RhTe and Rh–O nearest across (its joined cell's furthest atom, of O, moved 0.72 Å)"], "bonding": "shortest distance across 2.20 Å (Rh–O, the film's atom first); contacts within 1.17 times their covalent radii and 0.7 Å of both atoms' shortest: Rh–O 6.3 per nm² at 2.20–2.29 Å, Rh–Zr 1.3 per nm² at 3.23 Å, Te–Zr 1.3 per nm² at 3.31 Å, Te–Hf 1.3 per nm² at 3.43 Å, Rh–Hf 1.3 per nm² at 3.67 Å", "structure": {"cell_A": [[-5.106, 5.194, 0.0], [-10.249, -5.194, 0.0], [0.0, 0.0, 46.08]], "symbols": "O O Zr Hf O O O O Hf Zr O O O O Zr Hf O O O O Hf Zr O O O O Zr Hf O O O O Hf Zr O O O O Zr Hf O O O O Hf Zr O O O O Zr Hf O O O O Hf Zr O O O O Zr Hf O O O O Hf Zr O O O O Zr Hf O O O O Hf Zr O O O O Zr Hf O O O O Hf Zr O O O O Zr Hf O O O O Hf Zr O O O O Zr Hf O O O O Hf Zr O O O O Zr Hf O O O O Hf Zr O O O O Zr Hf O O O O Hf Zr O O Te Rh Te Rh Te Rh Te Rh Te Rh Te Rh Te Rh Te Rh Te Rh Te Rh Te Rh Te Rh Te Rh Te Rh Te Rh Te Rh Te Rh Te Rh Te Rh Te Rh Te Rh Te Rh Te Rh Te Rh", "substrate_atoms": 144, "positions_from_the_learned_potential_A": [[-7.43, 3.72, 7.03], [-5.13, 1.07, 7.37], [-3.56, -0.18, 7.92], [-6.3, 2.48, 8.21], [-4.77, -1.52, 8.69], [-7.87, 1.36, 9.09], [-2.38, -1.19, 9.6], [-5.55, 1.72, 10.14], [-8.97, 2.86, 10.51], [-6.73, 0.26, 10.89], [-5.06, -0.89, 11.26], [-8.32, 1.36, 11.85], [-2.74, -1.33, 12.16], [-6.02, 0.89, 12.85], [-4.29, -0.19, 13.12], [-7.19, 2.41, 13.55], [-5.46, 3.48, 13.83], [-8.75, 1.3, 14.53], [-3.15, -1.25, 14.75], [-6.43, 1.76, 15.45], [-4.72, -2.37, 15.73], [-7.61, 0.24, 16.16], [-5.87, 4.34, 16.43], [-9.19, 1.37, 17.14], [-3.58, -1.33, 17.36], [-6.88, 0.88, 18.07], [-5.14, 4.99, 18.35], [-8.05, 2.4, 18.77], [-6.32, 3.47, 19.05], [-9.62, 1.28, 19.75], [-4.01, -1.26, 19.97], [-7.29, 1.75, 20.67], [-5.57, 2.82, 20.95], [-8.47, 0.23, 21.38], [-6.73, 4.33, 21.65], [-10.03, 1.36, 22.35], [-4.45, -1.32, 22.66], [-7.72, 0.88, 23.28], [-0.9, -0.21, 23.58], [-8.92, 2.36, 23.96], [-7.18, 3.46, 24.27], [-5.28, 1.23, 24.94], [-4.85, -1.33, 25.46], [-8.06, 1.62, 25.8], [-6.48, 2.79, 26.16], [-9.19, 0.16, 26.54], [-2.36, -0.89, 26.96], [-5.51, 1.53, 27.48], [-12.56, -1.47, 7.03], [-10.26, -4.12, 7.37], [-13.8, -0.18, 7.92], [-11.43, -2.71, 8.21], [-4.76, 3.68, 8.69], [-2.76, 1.36, 9.09], [-12.62, -1.19, 9.6], [-10.68, -3.47, 10.14], [-3.85, 2.86, 10.51], [-1.61, 0.26, 10.89], [-5.05, 4.31, 11.26], [-3.2, 1.36, 11.85], [-12.97, -1.33, 12.16], [-0.9, 0.89, 12.85], [-14.53, -0.19, 13.12], [-12.32, -2.78, 13.55], [-10.59, -1.71, 13.83], [-3.63, 1.3, 14.53], [-13.39, -1.25, 14.75], [-11.56, -3.44, 15.45], [-4.7, 2.83, 15.73], [-2.49, 0.24, 16.16], [-11.0, -0.85, 16.43], [-4.07, 1.37, 17.14], [-13.81, -1.33, 17.36], [-1.76, 0.88, 18.07], [-10.27, -0.21, 18.35], [-2.93, 2.4, 18.77], [-11.45, -1.72, 19.05], [-4.5, 1.28, 19.75], [-4.0, 3.93, 19.97], [-2.18, 1.75, 20.67], [-10.7, -2.38, 20.95], [-3.36, 0.23, 21.38], [-11.87, -0.86, 21.65], [-4.92, 1.35, 22.37], [-4.42, 3.86, 22.65], [-2.59, 0.92, 23.28], [-11.16, -0.22, 23.58], [-3.8, 2.37, 23.99], [-12.36, -1.66, 24.4], [-10.45, -3.94, 24.96], [-4.87, 3.91, 25.36], [-2.94, 1.62, 25.88], [-11.6, -2.38, 26.28], [-4.05, 0.21, 26.68], [-12.86, -1.05, 27.22], [-10.43, -3.49, 27.49], [-7.44, -1.47, 7.03], [-10.25, 1.07, 7.37], [-8.68, -0.18, 7.92], [-6.31, -2.71, 8.21], [-9.89, -1.52, 8.69], [-7.89, -3.84, 9.09], [-7.5, -1.19, 9.6], [-10.67, 1.72, 10.14], [-8.98, -2.34, 10.51], [-11.85, 0.26, 10.89], [-10.18, -0.89, 11.26], [-8.33, -3.83, 11.85], [-7.86, -1.33, 12.16], [-11.14, 0.89, 12.85], [-9.41, -0.19, 13.12], [-7.2, -2.78, 13.55], [-5.47, -1.71, 13.83], [-8.77, -3.9, 14.53], [-8.27, -1.25, 14.75], [-11.55, 1.76, 15.45], [-9.83, -2.37, 15.73], [-12.73, 0.24, 16.16], [-5.88, -0.85, 16.43], [-9.2, -3.83, 17.14], [-8.69, -1.33, 17.36], [-12.0, 0.88, 18.07], [-5.15, -0.21, 18.35], [-8.06, -2.79, 18.77], [-6.34, -1.72, 19.05], [-9.63, -3.91, 19.75], [-9.13, -1.26, 19.97], [-7.31, -3.45, 20.67], [-5.58, -2.38, 20.95], [-13.59, 0.23, 21.38], [-6.75, -0.86, 21.65], [-10.05, -3.84, 22.37], [-9.56, -1.35, 22.65], [-12.83, 0.91, 23.27], [-6.03, -0.22, 23.6], [-8.93, -2.83, 24.0], [-7.2, -1.72, 24.39], [-10.43, 1.25, 24.9], [-9.99, -1.34, 25.34], [-8.04, -3.66, 25.87], [-6.44, -2.48, 26.25], [-14.44, 0.25, 26.63], [-7.51, -0.96, 27.08], [-10.54, 1.33, 27.43], [-7.94, -2.1, 39.05], [-13.89, 0.64, 38.34], [-11.37, -0.05, 38.7], [-10.15, -2.1, 37.38], [-9.07, -4.0, 35.91], [-11.57, 0.41, 36.11], [-8.88, -0.45, 35.61], [-7.61, -2.67, 34.26], [-11.47, 0.32, 33.23], [-8.84, -0.44, 32.84], [-9.67, -2.93, 32.47], [-13.43, 0.18, 31.4], [-9.06, -0.4, 30.1], [-9.8, -2.91, 29.85], [-7.22, -3.37, 29.61], [-11.18, -0.39, 28.66], [-4.52, -0.37, 39.05], [-10.48, 2.37, 38.34], [-7.95, 1.68, 38.7], [-6.73, -0.37, 37.38], [-5.65, -2.27, 35.91], [-8.15, 2.14, 36.11], [-5.46, 1.28, 35.61], [-4.19, -0.94, 34.26], [-8.08, 2.07, 33.19], [-5.41, 1.3, 32.94], [-6.22, -1.24, 32.46], [-10.15, 1.68, 31.37], [-5.34, 1.25, 30.34], [-5.58, -1.31, 29.81], [-8.42, 2.8, 29.58], [-7.17, 0.54, 28.69], [-11.36, -3.84, 39.05], [-7.06, 4.11, 38.34], [-4.53, 3.41, 38.7], [-3.31, 1.37, 37.38], [-2.23, -0.54, 35.91], [-4.74, 3.87, 36.11], [-12.29, -2.18, 35.61], [-11.02, -4.4, 34.26], [-4.62, 3.85, 33.2], [-12.33, -2.18, 32.89], [-2.8, 0.47, 32.51], [-6.63, 3.47, 31.44], [-12.32, -2.11, 30.23], [-2.97, 0.2, 29.84], [-5.31, 4.86, 29.65], [-4.02, 2.65, 28.72]], "relaxed_positions_A": [[-7.43, 3.72, 7.03], [-5.13, 1.07, 7.37], [-3.56, -0.18, 7.92], [-6.3, 2.48, 8.21], [-4.77, -1.52, 8.69], [-7.87, 1.36, 9.09], [-2.38, -1.19, 9.6], [-5.55, 1.72, 10.14], [-8.97, 2.86, 10.51], [-6.73, 0.26, 10.89], [-5.06, -0.89, 11.26], [-8.32, 1.36, 11.85], [-2.74, -1.33, 12.16], [-6.02, 0.89, 12.85], [-4.29, -0.19, 13.12], [-7.19, 2.41, 13.55], [-5.46, 3.48, 13.83], [-8.75, 1.3, 14.53], [-3.15, -1.25, 14.75], [-6.43, 1.76, 15.45], [-4.72, -2.37, 15.73], [-7.61, 0.24, 16.16], [-5.87, 4.34, 16.43], [-9.19, 1.37, 17.14], [-3.58, -1.33, 17.36], [-6.88, 0.88, 18.07], [-5.14, 4.99, 18.35], [-8.05, 2.4, 18.77], [-6.32, 3.47, 19.05], [-9.62, 1.28, 19.75], [-4.01, -1.26, 19.97], [-7.29, 1.75, 20.67], [-5.57, 2.82, 20.95], [-8.47, 0.23, 21.38], [-6.73, 4.33, 21.65], [-10.03, 1.37, 22.33], [-4.45, -1.31, 22.65], [-7.73, 0.87, 23.27], [-0.9, -0.21, 23.59], [-8.91, 2.38, 23.97], [-7.16, 3.44, 24.23], [-5.27, 1.23, 24.92], [-4.84, -1.34, 25.45], [-8.07, 1.65, 25.78], [-6.45, 2.77, 26.15], [-9.18, 0.16, 26.5], [-2.3, -0.88, 26.92], [-5.55, 1.47, 27.45], [-12.56, -1.47, 7.03], [-10.26, -4.12, 7.37], [-13.8, -0.18, 7.92], [-11.43, -2.71, 8.21], [-4.76, 3.68, 8.69], [-2.76, 1.36, 9.09], [-12.62, -1.19, 9.6], [-10.68, -3.47, 10.14], [-3.85, 2.86, 10.51], [-1.61, 0.26, 10.89], [-5.05, 4.31, 11.26], [-3.2, 1.36, 11.85], [-12.97, -1.33, 12.16], [-0.9, 0.89, 12.85], [-14.53, -0.19, 13.12], [-12.32, -2.78, 13.55], [-10.59, -1.71, 13.83], [-3.63, 1.3, 14.53], [-13.39, -1.25, 14.75], [-11.56, -3.44, 15.45], [-4.7, 2.83, 15.73], [-2.49, 0.24, 16.16], [-11.0, -0.85, 16.43], [-4.07, 1.37, 17.14], [-13.81, -1.33, 17.36], [-1.76, 0.88, 18.07], [-10.27, -0.21, 18.35], [-2.93, 2.4, 18.77], [-11.45, -1.72, 19.05], [-4.5, 1.28, 19.75], [-4.0, 3.93, 19.97], [-2.18, 1.75, 20.67], [-10.7, -2.38, 20.95], [-3.36, 0.23, 21.38], [-11.87, -0.86, 21.65], [-4.92, 1.36, 22.35], [-4.42, 3.86, 22.63], [-2.59, 0.91, 23.28], [-11.15, -0.22, 23.58], [-3.78, 2.37, 24.01], [-12.35, -1.67, 24.37], [-10.44, -3.95, 24.94], [-4.85, 3.9, 25.34], [-2.95, 1.66, 25.91], [-11.61, -2.34, 26.3], [-4.01, 0.18, 26.7], [-12.84, -0.96, 27.15], [-10.43, -3.45, 27.49], [-7.44, -1.47, 7.03], [-10.25, 1.07, 7.37], [-8.68, -0.18, 7.92], [-6.31, -2.71, 8.21], [-9.89, -1.52, 8.69], [-7.89, -3.84, 9.09], [-7.5, -1.19, 9.6], [-10.67, 1.72, 10.14], [-8.98, -2.34, 10.51], [-11.85, 0.26, 10.89], [-10.18, -0.89, 11.26], [-8.33, -3.83, 11.85], [-7.86, -1.33, 12.16], [-11.14, 0.89, 12.85], [-9.41, -0.19, 13.12], [-7.2, -2.78, 13.55], [-5.47, -1.71, 13.83], [-8.77, -3.9, 14.53], [-8.27, -1.25, 14.75], [-11.55, 1.76, 15.45], [-9.83, -2.37, 15.73], [-12.73, 0.24, 16.16], [-5.88, -0.85, 16.43], [-9.2, -3.83, 17.14], [-8.69, -1.33, 17.36], [-12.0, 0.88, 18.07], [-5.15, -0.21, 18.35], [-8.06, -2.79, 18.77], [-6.34, -1.72, 19.05], [-9.63, -3.91, 19.75], [-9.13, -1.26, 19.97], [-7.31, -3.45, 20.67], [-5.58, -2.38, 20.95], [-13.59, 0.23, 21.38], [-6.75, -0.86, 21.65], [-10.05, -3.83, 22.35], [-9.56, -1.34, 22.63], [-12.83, 0.91, 23.26], [-6.03, -0.22, 23.62], [-8.91, -2.82, 24.01], [-7.19, -1.72, 24.37], [-10.42, 1.25, 24.88], [-9.99, -1.34, 25.3], [-8.04, -3.62, 25.85], [-6.43, -2.48, 26.29], [-14.45, 0.28, 26.61], [-7.53, -0.95, 27.02], [-10.55, 1.27, 27.42], [-7.97, -2.17, 38.99], [-13.93, 0.58, 38.28], [-11.4, -0.12, 38.64], [-10.18, -2.16, 37.32], [-9.1, -4.07, 35.85], [-11.6, 0.34, 36.05], [-8.91, -0.52, 35.55], [-7.64, -2.74, 34.2], [-11.51, 0.26, 33.18], [-8.9, -0.5, 32.77], [-9.74, -2.96, 32.43], [-13.48, 0.2, 31.36], [-9.1, -0.42, 30.09], [-9.91, -2.95, 29.81], [-7.3, -3.35, 29.49], [-11.2, -0.42, 28.65], [-4.56, -0.44, 38.99], [-10.51, 2.31, 38.28], [-7.98, 1.61, 38.64], [-6.77, -0.43, 37.32], [-5.68, -2.34, 35.85], [-8.19, 2.08, 36.05], [-5.49, 1.21, 35.55], [-4.23, -1.01, 34.2], [-8.14, 2.01, 33.14], [-5.48, 1.26, 32.89], [-6.28, -1.27, 32.4], [-10.28, 1.65, 31.31], [-5.41, 1.18, 30.32], [-5.61, -1.35, 29.69], [-8.46, 2.77, 29.54], [-7.23, 0.51, 28.64], [-11.39, -3.9, 38.99], [-7.1, 4.04, 38.28], [-4.57, 3.34, 38.64], [-3.35, 1.3, 37.32], [-2.27, -0.61, 35.85], [-4.77, 3.81, 36.05], [-12.33, -2.25, 35.55], [-11.06, -4.47, 34.2], [-4.65, 3.8, 33.16], [-12.34, -2.25, 32.84], [-2.87, 0.44, 32.46], [-6.73, 3.49, 31.45], [-12.4, -2.11, 30.18], [-3.03, 0.16, 29.77], [-5.36, 4.83, 29.64], [-4.11, 2.6, 28.71]], "largest_force_eV_per_A": 0.038}, "notes_on_the_results": {"warnings": ["HfZrO₄'s bare levels, and so the dipole, are those of its partly filled plane, and may be far from a real surface's. So may the line-up, where the crystals hardly bond.", "Alone, the slab of RhTe has rearranged, moving an atom of Rh by 2.3 Å. Its bare levels are that slab's, and the work is measured against it."]}, "run_times": ["structure search with the learned potential PET-MAD and D3 (192 atoms): 411 s on 16 vCPUs (AMD EPYC).", "r²SCAN+rVV10 potentials and edges of a bulk crystal in our DFT code (12 atoms): 6 s on 16 vCPUs (AMD EPYC).", "HSE06 band edges of a bulk crystal in our DFT code (12 atoms): 9 s on 16 vCPUs (AMD EPYC).", "r²SCAN+rVV10 relaxation of a slab in our DFT code, 7 runs (48 to 192 atoms): 50 to 883 s each on 16 vCPUs (AMD EPYC, Intel Xeon).", "r²SCAN+rVV10 single point of a slab in our DFT code, 3 runs (192 atoms): 391 to 748 s each on 60 vCPUs (AMD EPYC, Intel Xeon).", "r²SCAN+rVV10 single point of a slab in our DFT code, 4 runs (48 to 144 atoms): 112 to 542 s each on 16 vCPUs (AMD EPYC, Intel Xeon)."]}